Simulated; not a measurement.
{"formula": "FrNaTe", "space_group": "P4/nmm", "property": "relaxed structure and formation energy", "method": {"name": "r²SCAN+rVV10", "program": "dft", "known_error": "On compounds with a large volume per atom in our tests, it missed measured formation enthalpies by 0.06 eV per atom and volumes by 1.7% on average."}, "notes": ["A learned potential took the relaxation's first steps, and DFT finished it. No distortion of lower symmetry was looked for, except any that an order of spins or orbitals brings, so the crystal may be unstable against one.", "The values with spin–orbit coupling rest on a further run, with no atom moved. All the others leave it out.", "The hull is built from a list of measured and predicted phases of these elements, in the same method. Most of those were relaxed by a learned potential and then loosely by DFT, which in a few left the potential's cell as it was.", "The formation energy is relative to bcc Fr (a calculated form, as the solid has never been made), bcc Na and trigonal Te.", "Nearly all the compounds of Fr from which the hull is built are copies of like elements' compounds, so a missing competing phase is likelier than usual.", "Francium has no stable isotope, so this crystal is radioactive.", "The gap in r²SCAN+rVV10 is typically 20 to 30% too narrow, by our tests.", "With spin–orbit coupling a gap in r²SCAN+rVV10 is usually too narrow, so it needn't be nearer the real one than the gap without."], "structure": {"origin_choice": 2, "cell": {"a": 5.313, "c": 8.64}, "sites": [["Fr", "2c", 0.25, 0.25, 0.3477], ["Na", "2a", 0.75, 0.25, 0], ["Te", "2c", 0.25, 0.25, 0.8049]], "relaxed_in": "r²SCAN+rVV10", "before_relaxation": {"source": "a guess, made by putting other elements into another crystal's structure, with its cell estimated from like compounds, by learned potentials and a fit to DFT's volumes", "space_group": "P4/nmm", "origin_choice": 2, "cell": {"a": 5.362, "c": 8.699}, "sites": [["Fr", "2c", 0.25, 0.25, 0.3445], ["Na", "2a", 0.75, 0.25, 0], ["Te", "2c", 0.25, 0.25, 0.8002]]}}, "values": {"formation_energy_eV_per_atom": -1.199, "energy_above_hull_meV_per_atom": 0, "band_gap_eV": 2.19, "gap_is_direct": false, "least_direct_gap_eV": 2.3, "density_g_per_cm3": 5.09, "volume_Å3_per_atom": 40.64, "magnetic_order": "none", "formation_energy_with_spin_orbit_eV_per_atom": -1.199, "band_gap_with_spin_orbit_eV": 1.92, "least_direct_gap_with_spin_orbit_eV": 2.05, "dimensions_of_bonding": 3, "is_polar": false, "nearest_neighbours_Å": {"Na–Te": 3.15, "Fr–Te": 3.95}, "neighbours": {"Fr": "5 Te (1 at 3.95 and 4 at 3.98 Å) [FrTe₅ square pyramid; 1 more Te at 4.69 Å]", "Na": "4 Te at 3.15 Å [NaTe₄ tetrahedron, angles 107 to 115°]", "Te": "4 Na at 3.15 Å and 5 Fr (1 at 3.95 and 4 at 3.98 Å)"}, "shortest_distances_of_other_pairs_Å": {"Na–Na": 3.76}, "lowest_mixture_of_other_formulas": [{"formula": "Fr2Na12Te7", "space_group": "P-6", "share_of_atoms": 0.583, "formation_energy_eV_per_atom": -1.129, "structure_is_by_analogy": true}, {"formula": "Fr2Te", "space_group": "Pnma", "share_of_atoms": 0.417, "formation_energy_eV_per_atom": -1.177, "structure_is_by_analogy": true}], "energy_above_that_mixture_meV_per_atom": -50}, "notes_on_the_results": {"notes": ["Through its 4 Te, Na shares edges with 4 Na, and corners with 4 Na (Na–Te–Na 115°). That count leaves out Fr.", "Another structure of this formula, one built by analogy with a form of KNaTe, in space group Pnma, lies 24 meV per atom above the crystal.", "The relaxed crystal is itself among the listed phases, one built by analogy with a form of CsNaTe.", "No moments survive from a start with parallel spins.", "The band gap is indirect, from Z to Γ. The least direct gap lies at Γ."]}, "run_times": {"relaxation_and_ground_state": ["The learned potential PET-MAD, first guess at the structure, which DFT may not use (6 atoms): 9 s on 4 vCPUs (AMD EPYC).", "r²SCAN+rVV10 single point, 2 runs (6 atoms, 36 k-points): 16 s and 53 s (spin-polarised) on 4 vCPUs (Intel Xeon).", "r²SCAN+rVV10 relaxation, 2 runs (6 atoms): 1.8 min (150 k-points, 3 steps) and 1.8 min (36 k-points, 8 steps) on 4 vCPUs (Intel Xeon).", "r²SCAN+rVV10 single point with band energies, 2 runs (6 atoms, 36 k-points): 7 s (bands at 12 k-points) and 10 s (bands at 46 k-points) on 4 vCPUs (AMD EPYC).", "r²SCAN+rVV10+SOC single point with band energies (6 atoms, 36 k-points, bands at 11 k-points): 1.8 min on 4 vCPUs (Intel Xeon).", "r²SCAN+rVV10+SOC single point with band energies (6 atoms, 36 k-points, with a search for the band edges over many further k-points): 83 s on 16 vCPUs (Intel Xeon).", "Together these used 50 vCPU-minutes."]}}